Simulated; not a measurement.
{"series": "The cleavage of hcp crystals on (0 0 0 1), with Ga on their sites, 1 in 4 cells", "what_changes": "the crystal", "about": "These values are gathered from the members' own records, and the series may have further members that aren't given here. A pair of members is compared in the methods that have both. The methods disagree on it if two put it in opposite orders, each by more than any stated margin, and it's otherwise too close to tell if one is within that margin. Signs are counted likewise. A percentage is null where the mean size is within the margin. Agreement between methods doesn't show that they're right.", "quantities": [{"quantity": "the change in the relaxed work of separation, in eV for each guest", "methods_and_checks": [{"for": ["Co"], "about": "The work of separation is the energy to part the crystal at a cut, per unit area, and so is the sum of the two new faces' energies. The rigid one moves the two sides apart with no atom relaxed, and the traction is its slope with the opening. The relaxed work's change for each guest is the guest's energy on the new face less that in the crystal, which is the segregation energy in Rice and Wang's theory of embrittlement. A negative one weakens the crystal. The number of guests is fixed, as in a fast fracture, and every cell is neutral. PBEsol relaxed a member in VASP 6.6.1 (a patched build), and any other functional is a single point on its structures, strained to its own lattice but for HSE06 and r²SCAN+rVV10. On the cases calculated so far, the main method missed its check against published measurements, most of them taken from abstracts or at second hand: against solutes' measured enthalpies of segregation to elements' surfaces, the sign was right in 63 of 69. The size was off by 85% (0.33 eV) at the median of 30, and typically 1.7 times the measured one, and the order was right in 87% of the pairs whose measurements differ by over 30%."}, {"for": ["Ru"], "about": "The work of separation is the energy to part the crystal at a cut, per unit area, and so is the sum of the two new faces' energies. The rigid one moves the two sides apart with no atom relaxed, and the traction is its slope with the opening. The relaxed work's change for each guest is the guest's energy on the new face less that in the crystal, which is the segregation energy in Rice and Wang's theory of embrittlement. A negative one weakens the crystal. The number of guests is fixed, as in a fast fracture, and every cell is neutral. r²SCAN relaxed a member in VASP 6.6.1 (a patched build), and any other functional is a single point on its structures, strained to its own lattice but for HSE06 and r²SCAN+rVV10. On the cases calculated so far, the main method missed its check against published measurements, most of them taken from abstracts or at second hand: against solutes' measured enthalpies of segregation to elements' surfaces, the sign was right in 63 of 69. The size was off by 85% (0.33 eV) at the median of 30, and typically 1.7 times the measured one, and the order was right in 87% of the pairs whose measurements differ by over 30%."}], "members": [{"member": "Co", "PBEsol": -0.95, "r2SCAN": -0.97, "RPBE": -0.94, "r2SCAN+rVV10": -0.99}, {"member": "Ru", "note": "From either of two starts, a single point for PBEsol's value kept under half the moments of the state that it repeats, so it may be another magnetic state's. From either of two starts, a single point for RPBE's value kept under half the moments of the state that it repeats, so it may be another magnetic state's. r²SCAN gave the host's atoms at the faces moments of up to 0.65 μB, though the crystal isn't a magnet. It tends to overstate metals' magnetism.", "r2SCAN": -1.34, "PBEsol": -1.4, "RPBE": -1.28, "r2SCAN+rVV10": -1.37}], "agreement": {"margin": 0.03, "all methods": {"on_each_member's_sign": {"agree": 2, "disagree": 0}, "on_each_pair's_order": {"agree": 1, "disagree": 0}}, "r2SCAN against PBEsol": {"on_each_member's_sign": {"agree": 2, "disagree": 0}, "on_each_pair's_order": {"agree": 1, "disagree": 0}, "mean_difference": 0.02, "mean_absolute_difference_as_percent_of_the_mean_size": 3.4, "mean_absolute_difference_in_changes_between_members_as_percent_of_their_mean_size": 17.8}, "RPBE against PBEsol": {"on_each_member's_sign": {"agree": 2, "disagree": 0}, "on_each_pair's_order": {"agree": 1, "disagree": 0}, "mean_difference": 0.065, "mean_absolute_difference_as_percent_of_the_mean_size": 5.5, "mean_absolute_difference_in_changes_between_members_as_percent_of_their_mean_size": 24.4}, "r2SCAN+rVV10 against PBEsol": {"on_each_member's_sign": {"agree": 2, "disagree": 0}, "on_each_pair's_order": {"agree": 1, "disagree": 0}, "mean_difference": -0.005, "mean_absolute_difference_as_percent_of_the_mean_size": 3.0, "mean_absolute_difference_in_changes_between_members_as_percent_of_their_mean_size": 15.6}}}, {"quantity": "the change in the peak of the rigid traction, in per cent", "methods_and_checks": [{"for": ["Co"], "about": "The work of separation is the energy to part the crystal at a cut, per unit area, and so is the sum of the two new faces' energies. The rigid one moves the two sides apart with no atom relaxed, and the traction is its slope with the opening. The relaxed work's change for each guest is the guest's energy on the new face less that in the crystal, which is the segregation energy in Rice and Wang's theory of embrittlement. A negative one weakens the crystal. The number of guests is fixed, as in a fast fracture, and every cell is neutral. PBEsol relaxed a member in VASP 6.6.1 (a patched build), and any other functional is a single point on its structures, strained to its own lattice but for HSE06 and r²SCAN+rVV10. On the cases calculated so far, the main method missed its check against published measurements, most of them taken from abstracts or at second hand: against solutes' measured enthalpies of segregation to elements' surfaces, the sign was right in 63 of 69. The size was off by 85% (0.33 eV) at the median of 30, and typically 1.7 times the measured one, and the order was right in 87% of the pairs whose measurements differ by over 30%."}, {"for": ["Ru"], "about": "The work of separation is the energy to part the crystal at a cut, per unit area, and so is the sum of the two new faces' energies. The rigid one moves the two sides apart with no atom relaxed, and the traction is its slope with the opening. The relaxed work's change for each guest is the guest's energy on the new face less that in the crystal, which is the segregation energy in Rice and Wang's theory of embrittlement. A negative one weakens the crystal. The number of guests is fixed, as in a fast fracture, and every cell is neutral. r²SCAN relaxed a member in VASP 6.6.1 (a patched build), and any other functional is a single point on its structures, strained to its own lattice but for HSE06 and r²SCAN+rVV10. On the cases calculated so far, the main method missed its check against published measurements, most of them taken from abstracts or at second hand: against solutes' measured enthalpies of segregation to elements' surfaces, the sign was right in 63 of 69. The size was off by 85% (0.33 eV) at the median of 30, and typically 1.7 times the measured one, and the order was right in 87% of the pairs whose measurements differ by over 30%."}], "members": [{"member": "Co", "PBEsol": -10.1, "r2SCAN": -13.9, "RPBE": -12.5, "r2SCAN+rVV10": -13.2}, {"member": "Ru", "note": "From either of two starts, a single point for PBEsol's value kept under half the moments of the state that it repeats, so it may be another magnetic state's. From either of two starts, a single point for RPBE's value kept under half the moments of the state that it repeats, so it may be another magnetic state's. r²SCAN gave the host's atoms at the faces moments of up to 0.65 μB, though the crystal isn't a magnet. It tends to overstate metals' magnetism.", "r2SCAN": -13.9, "PBEsol": -12.7, "RPBE": -13.6, "r2SCAN+rVV10": -13.4}], "agreement": {"margin": 1.0, "all methods": {"on_each_member's_sign": {"agree": 2, "disagree": 0}, "on_each_pair's_order": {"agree": 0, "disagree": 0, "too_close_to_tell": 1}}, "r2SCAN against PBEsol": {"on_each_member's_sign": {"agree": 2, "disagree": 0}, "on_each_pair's_order": {"agree": 0, "disagree": 0, "too_close_to_tell": 1}, "mean_difference": -2.5, "mean_absolute_difference_as_percent_of_the_mean_size": 21.9, "mean_absolute_difference_in_changes_between_members_as_percent_of_their_mean_size": 100.0}, "RPBE against PBEsol": {"on_each_member's_sign": {"agree": 2, "disagree": 0}, "on_each_pair's_order": {"agree": 1, "disagree": 0}, "mean_difference": -1.65, "mean_absolute_difference_as_percent_of_the_mean_size": 14.5, "mean_absolute_difference_in_changes_between_members_as_percent_of_their_mean_size": 57.7}, "r2SCAN+rVV10 against PBEsol": {"on_each_member's_sign": {"agree": 2, "disagree": 0}, "on_each_pair's_order": {"agree": 0, "disagree": 0, "too_close_to_tell": 1}, "mean_difference": -1.9, "mean_absolute_difference_as_percent_of_the_mean_size": 16.7, "mean_absolute_difference_in_changes_between_members_as_percent_of_their_mean_size": 92.3}}}]}